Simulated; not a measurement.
{"series": "Reactions with H2O in the gas: oxidative addition, by its O–H", "what_changes": "the precursor, which may be a fragment of one or the product of its earlier exchanges, and may never have been made", "about": "These values are gathered from the members' own records, and the series may have further members that aren't given here. A pair of members is compared in the methods that have both. The methods disagree on it if two put it in opposite orders, each by more than any stated margin, and it's otherwise too close to tell if one is within that margin. Signs are counted likewise. A percentage is null where the mean size is within the margin. Agreement between methods doesn't show that they're right.", "quantities": [{"quantity": "the reaction's enthalpy at 298 K, in kJ/mol", "methods_and_checks": ["Single points in def2-TZVPD in PySCF, on ωB97X-D3(BJ) structures (or in a few cases ωB97X-V's) that the learned potential OrbMol-v2 proposed, with harmonic thermal terms. Each is one reaction of free molecules in the gas, which was listed by rule, and the pair may react faster in another way. Against measurements on small molecules, ωB97M-V missed three of our five marks. Its reaction enthalpies are off by 7 kJ/mol on average (8%) in 27 cases with no transition metal, which passed, and by 20 (24%) in 14 with one, which missed. Its 16 rates of abstraction are off threefold on average, which passed. Its 12 other rates are off twentyfold, and their changes between like cases by 106%, which missed. The worst are its only two of transition metals: Ti(NMe2)4 with NH3 is ten million times too slow, for no known reason, and Fe(CO)4 with H2, which changes spin, 20,000 times too fast. Its 20 activation energies are off by 7 kJ/mol (42%), which missed. In that order CCSD(T), which lacks that Ti case, is off by 6%, 16%, elevenfold, eightfold and 21%. Four more cases have no calculated rate. Nearly all the rates are of silanes and germanes, and none is of Mo, W, Ru, Rh or Ir, nor of an exchange between centres, a silylation, an addition to an oxo or a transfer of O."], "members": [{"member": "Co(CH2CHCH2)(CO)2 + H2O → CoH(CH2CHCH2)(OH)(CO)2", "note": "Its own record has doubts.", "ωB97M-V": 65.1, "PW6B95-D3(BJ)": 81.1, "PBE0-D3(BJ)": 83.4, "r²SCAN-D4": 58.1}, {"member": "Co(CO)2(NO) + H2O → CoH(OH)(CO)2(NO)", "note": "Its own record has doubts.", "ωB97M-V": 82.7, "PW6B95-D3(BJ)": 96.6, "PBE0-D3(BJ)": 101.3, "r²SCAN-D4": 81.4}, {"member": "Co(CO)3 + H2O → CoH(OH)(CO)3", "note": "Its own record has doubts.", "ωB97M-V": 35.0, "PW6B95-D3(BJ)": 47.1, "PBE0-D3(BJ)": 48.9, "r²SCAN-D4": 18.5}, {"member": "CoCl2 + H2O → CoH(OH)Cl2 (CoCl2 as a quartet)", "note": "Its own record has doubts.", "ωB97M-V": 261.3, "PW6B95-D3(BJ)": 243.0, "PBE0-D3(BJ)": 238.4, "r²SCAN-D4": 140.6}, {"member": "CoCp(CO) + H2O → CoHCp(OH)(CO) (Cp is cyclopentadienyl, C5H5) (CoCp(CO) as a triplet)", "note": "Its own record has doubts.", "ωB97M-V": 56.1, "PW6B95-D3(BJ)": 66.2, "PBE0-D3(BJ)": 68.3, "r²SCAN-D4": 6.0}, {"member": "Cu(acac) + H2O → CuH(acac)(OH) (acac is acetylacetonate, C5H7O2)", "note": "Its own record has doubts.", "ωB97M-V": 107.0, "PW6B95-D3(BJ)": 101.9, "PBE0-D3(BJ)": 90.7, "r²SCAN-D4": 19.3}, {"member": "Cu(hfac) + H2O → CuH(hfac)(OH) (hfac is hexafluoroacetylacetonate, C5HO2F6)", "note": "Its own record has doubts.", "ωB97M-V": 122.9, "PW6B95-D3(BJ)": 119.6, "PBE0-D3(BJ)": 108.4, "r²SCAN-D4": 37.3}, {"member": "CuCp + H2O → CuHCp(OH) (Cp is cyclopentadienyl, C5H5)", "note": "Its own record has doubts.", "ωB97M-V": 81.0, "PW6B95-D3(BJ)": 70.2, "PBE0-D3(BJ)": 58.8, "r²SCAN-D4": -15.7}, {"member": "Ir(C2H4)(acac) + H2O → IrH(C2H4)(acac)(OH) (acac is acetylacetonate, C5H7O2)", "note": "Its own record has doubts.", "ωB97M-V": -112.5, "PW6B95-D3(BJ)": -105.8, "PBE0-D3(BJ)": -111.9, "r²SCAN-D4": -134.0}, {"member": "Ir(C2H4)Cp + H2O → IrH(C2H4)Cp(OH) (Cp is cyclopentadienyl, C5H5)", "note": "Its own record has doubts.", "ωB97M-V": -82.5, "PW6B95-D3(BJ)": -72.3, "PBE0-D3(BJ)": -76.9, "r²SCAN-D4": -95.6}, {"member": "Ir(CH2CHCH2)(CO)2 + H2O → IrH(CH2CHCH2)(OH)(CO)2", "note": "Its own record has doubts.", "ωB97M-V": 22.3, "PW6B95-D3(BJ)": 36.4, "PBE0-D3(BJ)": 31.0, "r²SCAN-D4": 14.2}, {"member": "Ir(CH2CHCH2)(CO)3 + H2O → IrH(CH2CHCH2)(OH)(CO)3", "note": "Its own record has doubts.", "ωB97M-V": 64.8, "PW6B95-D3(BJ)": 76.8, "PBE0-D3(BJ)": 79.5, "r²SCAN-D4": 64.4}, {"member": "Ir(EtCp) + H2O → IrH(EtCp)(OH) (EtCp is ethylcyclopentadienyl, C7H9) (Ir(EtCp) as a triplet)", "note": "Its own record has doubts.", "ωB97M-V": -270.6, "PW6B95-D3(BJ)": -271.5, "PBE0-D3(BJ)": -271.5, "r²SCAN-D4": -285.5}, {"member": "Ir(EtCp)(CO) + H2O → IrH(EtCp)(OH)(CO) (EtCp is ethylcyclopentadienyl, C7H9) (Ir(EtCp)(CO) as a triplet)", "note": "Its own record has doubts.", "ωB97M-V": -138.3, "PW6B95-D3(BJ)": -131.2, "PBE0-D3(BJ)": -131.2, "r²SCAN-D4": -139.9}, {"member": "Ir(Me-amd)(CO) + H2O → IrH(Me-amd)(OH)(CO) (Me-amd is N,N'-dimethylacetamidinate, C4H9N2)", "note": "Its own record has doubts.", "ωB97M-V": -118.5, "PW6B95-D3(BJ)": -110.8, "PBE0-D3(BJ)": -120.5, "r²SCAN-D4": -140.2}, {"member": "Ir(Me-amd)(CO)2 + H2O → IrH(Me-amd)(OH)(CO)2 (Me-amd is N,N'-dimethylacetamidinate, C4H9N2)", "note": "Its own record has doubts.", "ωB97M-V": 18.5, "PW6B95-D3(BJ)": 33.3, "PBE0-D3(BJ)": 27.1, "r²SCAN-D4": 6.3}, {"member": "Ir(MeCp) + H2O → IrH(MeCp)(OH) (MeCp is methylcyclopentadienyl, C6H7) (Ir(MeCp) as a triplet)", "note": "Its own record has doubts.", "ωB97M-V": -269.2, "PW6B95-D3(BJ)": -270.6, "PBE0-D3(BJ)": -270.7, "r²SCAN-D4": -285.2}, {"member": "Ir(acac) + H2O → IrH(acac)(OH) (acac is acetylacetonate, C5H7O2)", "note": "Its own record has doubts.", "ωB97M-V": -177.9, "PW6B95-D3(BJ)": -169.4, "PBE0-D3(BJ)": -174.0, "r²SCAN-D4": -190.7}, {"member": "Ir(acac)(CO) + H2O → IrH(acac)(OH)(CO) (acac is acetylacetonate, C5H7O2)", "note": "Its own record has doubts.", "ωB97M-V": -117.1, "PW6B95-D3(BJ)": -107.7, "PBE0-D3(BJ)": -114.7, "r²SCAN-D4": -131.6}, {"member": "Ir(acac)(cod) + H2O → IrH(acac)(cod)(OH) (acac is acetylacetonate, C5H7O2) (cod is 1,5-cyclooctadiene, C8H12)", "note": "Its own record has doubts.", "ωB97M-V": 37.7, "PW6B95-D3(BJ)": 49.8, "PBE0-D3(BJ)": 45.7, "r²SCAN-D4": 22.4}, {"member": "Ir(hfac)(CO) + H2O → IrH(hfac)(OH)(CO) (hfac is hexafluoroacetylacetonate, C5HO2F6)", "note": "Its own record has doubts.", "ωB97M-V": -118.8, "PW6B95-D3(BJ)": -109.4, "PBE0-D3(BJ)": -116.5, "r²SCAN-D4": -134.1}, {"member": "Ir(hfac)(CO)2 + H2O → IrH(hfac)(OH)(CO)2 (hfac is hexafluoroacetylacetonate, C5HO2F6)", "note": "Its own record has doubts.", "ωB97M-V": 33.1, "PW6B95-D3(BJ)": 47.3, "PBE0-D3(BJ)": 41.1, "r²SCAN-D4": 20.0}, {"member": "IrCl(CO)2 + H2O → IrH(OH)Cl(CO)2", "note": "Its own record has doubts.", "ωB97M-V": -42.8, "PW6B95-D3(BJ)": -29.4, "PBE0-D3(BJ)": -34.8, "r²SCAN-D4": -51.0}, {"member": "IrCl(CO)3 + H2O → IrH(OH)Cl(CO)3", "note": "Its own record has doubts.", "ωB97M-V": 48.9, "PW6B95-D3(BJ)": 65.6, "PBE0-D3(BJ)": 58.9, "r²SCAN-D4": 44.1}, {"member": "IrCl3 + H2O → IrH(OH)Cl3 (IrCl3 as a triplet) (IrH(OH)Cl3 as a triplet)", "note": "Its own record has doubts.", "ωB97M-V": 10.3, "PW6B95-D3(BJ)": -2.1, "PBE0-D3(BJ)": -12.9, "r²SCAN-D4": -46.4}, {"member": "IrCp + H2O → IrHCp(OH) (Cp is cyclopentadienyl, C5H5) (IrCp as a triplet)", "note": "Its own record has doubts.", "ωB97M-V": -264.3, "PW6B95-D3(BJ)": -267.0, "PBE0-D3(BJ)": -267.7, "r²SCAN-D4": -284.3}, {"member": "IrCp(CO) + H2O → IrHCp(OH)(CO) (Cp is cyclopentadienyl, C5H5) (IrCp(CO) as a triplet)", "note": "Its own record has doubts.", "ωB97M-V": -125.8, "PW6B95-D3(BJ)": -119.4, "PBE0-D3(BJ)": -120.9, "r²SCAN-D4": -129.5}, {"member": "IrH(CO)3 + H2O → IrH2(OH)(CO)3", "note": "Its own record has doubts.", "ωB97M-V": 5.9, "PW6B95-D3(BJ)": 24.5, "PBE0-D3(BJ)": 18.1, "r²SCAN-D4": 3.2}, {"member": "IrH(PF3)3 + H2O → IrH2(OH)(PF3)3", "note": "Its own record has doubts.", "ωB97M-V": -22.9, "PW6B95-D3(BJ)": -6.9, "PBE0-D3(BJ)": -15.1, "r²SCAN-D4": -32.1}, {"member": "Mo(C6H6)(CO)2 + H2O → MoH(C6H6)(OH)(CO)2 (C6H6 is benzene, C6H6)", "note": "Its own record has doubts.", "ωB97M-V": -55.8, "PW6B95-D3(BJ)": -41.0, "PBE0-D3(BJ)": -40.0, "r²SCAN-D4": -58.9}, {"member": "Mo(CH2CHCH2)Cp(CO) + H2O → MoH(CH2CHCH2)Cp(OH)(CO) (Cp is cyclopentadienyl, C5H5)", "note": "Its own record has doubts.", "ωB97M-V": -38.3, "PW6B95-D3(BJ)": -37.6, "PBE0-D3(BJ)": -35.3, "r²SCAN-D4": -56.5}, {"member": "Mo(CH2CHCHCH2)2 + H2O → MoH(CH2CHCHCH2)2(OH) (Mo(CH2CHCHCH2)2 as a triplet)", "note": "Its own record has doubts.", "ωB97M-V": -104.2, "PW6B95-D3(BJ)": -107.8, "PBE0-D3(BJ)": -97.1, "r²SCAN-D4": -121.3}, {"member": "Mo(CO)5 + H2O → MoH(OH)(CO)5", "note": "Its own record has doubts.", "ωB97M-V": 15.7, "PW6B95-D3(BJ)": 38.3, "PBE0-D3(BJ)": 39.7, "r²SCAN-D4": 28.1}, {"member": "Mo(EtCp)2 + H2O → MoH(EtCp)2(OH) (EtCp is ethylcyclopentadienyl, C7H9) (Mo(EtCp)2 as a triplet)", "note": "Its own record has doubts.", "ωB97M-V": -84.8, "PW6B95-D3(BJ)": -95.6, "PBE0-D3(BJ)": -83.8, "r²SCAN-D4": -113.2}, {"member": "MoBr4 + H2O → MoH(OH)Br4 (MoBr4 as a triplet)", "note": "Its own record has doubts.", "ωB97M-V": 132.4, "PW6B95-D3(BJ)": 109.9, "PBE0-D3(BJ)": 107.0, "r²SCAN-D4": 71.3}, {"member": "MoCl4 + H2O → MoH(OH)Cl4 (MoCl4 as a triplet)", "note": "Its own record has doubts.", "ωB97M-V": 135.4, "PW6B95-D3(BJ)": 115.3, "PBE0-D3(BJ)": 112.3, "r²SCAN-D4": 71.1}, {"member": "MoCp(CO)(NO) + H2O → MoHCp(OH)(CO)(NO) (Cp is cyclopentadienyl, C5H5)", "note": "Its own record has doubts.", "ωB97M-V": -73.8, "PW6B95-D3(BJ)": -66.8, "PBE0-D3(BJ)": -69.1, "r²SCAN-D4": -89.0}, {"member": "MoCp2 + H2O → MoHCp2(OH) (Cp is cyclopentadienyl, C5H5) (MoCp2 as a triplet)", "note": "Its own record has doubts.", "ωB97M-V": -63.8, "PW6B95-D3(BJ)": -76.1, "PBE0-D3(BJ)": -67.3, "r²SCAN-D4": -93.9}, {"member": "MoHCp(CO)2 + H2O → MoH2Cp(OH)(CO)2 (Cp is cyclopentadienyl, C5H5)", "note": "Its own record has doubts.", "ωB97M-V": -38.3, "PW6B95-D3(BJ)": -28.6, "PBE0-D3(BJ)": -29.4, "r²SCAN-D4": -46.7}, {"member": "MoI4 + H2O → MoH(OH)I4 (MoI4 as a triplet)", "ωB97M-V": 122.7, "PW6B95-D3(BJ)": 102.0, "PBE0-D3(BJ)": 101.3, "r²SCAN-D4": 77.8}, {"member": "NbCp(CO)3 + H2O → NbHCp(OH)(CO)3 (Cp is cyclopentadienyl, C5H5)", "note": "Its own record has doubts.", "ωB97M-V": -89.0, "PW6B95-D3(BJ)": -65.7, "PBE0-D3(BJ)": -52.3, "r²SCAN-D4": -61.1}, {"member": "NbHCp2 + H2O → NbH2Cp2(OH) (Cp is cyclopentadienyl, C5H5) (NbHCp2 as a triplet)", "note": "Its own record has doubts.", "ωB97M-V": -72.3, "PW6B95-D3(BJ)": -83.1, "PBE0-D3(BJ)": -73.9, "r²SCAN-D4": -94.8}, {"member": "Ni(CO)3 + H2O → NiH(OH)(CO)3", "note": "Its own record has doubts.", "ωB97M-V": 128.0, "PW6B95-D3(BJ)": 141.4, "PBE0-D3(BJ)": 143.2, "r²SCAN-D4": 124.7}, {"member": "Ni(PF3)3 + H2O → NiH(OH)(PF3)3", "note": "Its own record has doubts.", "ωB97M-V": 71.8, "PW6B95-D3(BJ)": 81.0, "PBE0-D3(BJ)": 76.6, "r²SCAN-D4": 47.4}, {"member": "NiCl2 + H2O → NiH(OH)Cl2 (NiCl2 as a triplet)", "note": "Its own record has doubts.", "ωB97M-V": 285.7, "PW6B95-D3(BJ)": 271.3, "PBE0-D3(BJ)": 269.1, "r²SCAN-D4": 207.7}, {"member": "Pt(CH2CHCH2)2 + H2O → PtH(CH2CHCH2)2(OH)", "note": "Its own record has doubts.", "ωB97M-V": 122.9, "PW6B95-D3(BJ)": 125.7, "PBE0-D3(BJ)": 121.3, "r²SCAN-D4": 96.2}, {"member": "Pt(CH3)2 + H2O → PtH(CH3)2(OH)", "note": "Its own record has doubts.", "ωB97M-V": 6.6, "PW6B95-D3(BJ)": 15.6, "PBE0-D3(BJ)": 6.4, "r²SCAN-D4": -14.2}, {"member": "Pt(CH3)2(CO) + H2O → PtH(CH3)2(OH)(CO)", "note": "Its own record has doubts.", "ωB97M-V": 46.7, "PW6B95-D3(BJ)": 58.8, "PBE0-D3(BJ)": 51.3, "r²SCAN-D4": 31.9}, {"member": "Pt(CH3)2(CO)2 + H2O → PtH(CH3)2(OH)(CO)2", "note": "Its own record has doubts.", "ωB97M-V": 134.0, "PW6B95-D3(BJ)": 145.5, "PBE0-D3(BJ)": 142.3, "r²SCAN-D4": 123.9}, {"member": "Pt(CH3)2(cod) + H2O → PtH(CH3)2(cod)(OH) (cod is 1,5-cyclooctadiene, C8H12)", "note": "Its own record has doubts.", "ωB97M-V": 97.5, "PBE0-D3(BJ)": 107.5, "r²SCAN-D4": 85.5}, {"member": "Pt(PF3)3 + H2O → PtH(OH)(PF3)3", "note": "Its own record has doubts.", "ωB97M-V": 94.3, "PW6B95-D3(BJ)": 107.3, "PBE0-D3(BJ)": 97.4, "r²SCAN-D4": 77.1}, {"member": "Pt(acac)2 + H2O → PtH(acac)2(OH) (acac is acetylacetonate, C5H7O2)", "note": "Its own record has doubts.", "ωB97M-V": 108.5, "PW6B95-D3(BJ)": 114.0, "PBE0-D3(BJ)": 103.4, "r²SCAN-D4": 72.8}, {"member": "PtCl2(CO) + H2O → PtH(OH)Cl2(CO)", "note": "Its own record has doubts.", "ωB97M-V": 57.4, "PW6B95-D3(BJ)": 61.4, "PBE0-D3(BJ)": 53.7, "r²SCAN-D4": 28.6}, {"member": "PtCl2(CO)2 + H2O → PtH(OH)Cl2(CO)2", "note": "Its own record has doubts.", "ωB97M-V": 179.3, "PW6B95-D3(BJ)": 190.7, "PBE0-D3(BJ)": 189.9, "r²SCAN-D4": 173.4}, {"member": "Rh(C2H4)(acac) + H2O → RhH(C2H4)(acac)(OH) (acac is acetylacetonate, C5H7O2)", "note": "Its own record has doubts.", "ωB97M-V": -24.8, "PW6B95-D3(BJ)": -19.5, "PBE0-D3(BJ)": -25.5, "r²SCAN-D4": -61.4}, {"member": "Rh(C2H4)2(acac) + H2O → RhH(C2H4)2(acac)(OH) (acac is acetylacetonate, C5H7O2)", "note": "Its own record has doubts.", "ωB97M-V": 90.2, "PW6B95-D3(BJ)": 104.0, "PBE0-D3(BJ)": 102.3, "r²SCAN-D4": 80.8}, {"member": "Rh(C2H4)Cp + H2O → RhH(C2H4)Cp(OH) (Cp is cyclopentadienyl, C5H5)", "note": "Its own record has doubts.", "ωB97M-V": -15.9, "PW6B95-D3(BJ)": -10.8, "PBE0-D3(BJ)": -15.3, "r²SCAN-D4": -46.9}, {"member": "Rh(CH2CHCH2)(CO) + H2O → RhH(CH2CHCH2)(OH)(CO)", "note": "Its own record has doubts.", "ωB97M-V": 12.7, "PW6B95-D3(BJ)": 24.6, "PBE0-D3(BJ)": 17.3, "r²SCAN-D4": -14.1}, {"member": "Rh(CH2CHCH2)(CO)2 + H2O → RhH(CH2CHCH2)(OH)(CO)2", "note": "Its own record has doubts.", "ωB97M-V": 93.5, "PW6B95-D3(BJ)": 106.4, "PBE0-D3(BJ)": 103.9, "r²SCAN-D4": 79.3}, {"member": "Rh(EtCp) + H2O → RhH(EtCp)(OH) (EtCp is ethylcyclopentadienyl, C7H9) (Rh(EtCp) as a triplet)", "note": "Its own record has doubts.", "ωB97M-V": -99.2, "PW6B95-D3(BJ)": -104.9, "PBE0-D3(BJ)": -111.2, "r²SCAN-D4": -165.0}, {"member": "Rh(EtCp)(CO) + H2O → RhH(EtCp)(OH)(CO) (EtCp is ethylcyclopentadienyl, C7H9)", "note": "Its own record has doubts.", "ωB97M-V": -49.0, "PW6B95-D3(BJ)": -41.9, "PBE0-D3(BJ)": -47.5, "r²SCAN-D4": -76.5}, {"member": "Rh(Me-amd)(CO) + H2O → RhH(Me-amd)(OH)(CO) (Me-amd is N,N'-dimethylacetamidinate, C4H9N2)", "note": "Its own record has doubts.", "ωB97M-V": -27.8, "PW6B95-D3(BJ)": -23.6, "PBE0-D3(BJ)": -32.5, "r²SCAN-D4": -66.9}, {"member": "Rh(Me-amd)(CO)2 + H2O → RhH(Me-amd)(OH)(CO)2 (Me-amd is N,N'-dimethylacetamidinate, C4H9N2)", "note": "Its own record has doubts.", "ωB97M-V": 89.6, "PW6B95-D3(BJ)": 100.6, "PBE0-D3(BJ)": 97.3, "r²SCAN-D4": 66.6}, {"member": "Rh(MeCp) + H2O → RhH(MeCp)(OH) (MeCp is methylcyclopentadienyl, C6H7) (Rh(MeCp) as a triplet)", "note": "Its own record has doubts.", "ωB97M-V": -97.8, "PW6B95-D3(BJ)": -103.9, "PBE0-D3(BJ)": -110.1, "r²SCAN-D4": -164.4}, {"member": "Rh(acac) + H2O → RhH(acac)(OH) (acac is acetylacetonate, C5H7O2) (Rh(acac) as a triplet)", "note": "Its own record has doubts.", "ωB97M-V": -55.6, "PW6B95-D3(BJ)": -63.2, "PBE0-D3(BJ)": -65.1, "r²SCAN-D4": -118.5}, {"member": "Rh(acac)(CO) + H2O → RhH(acac)(OH)(CO) (acac is acetylacetonate, C5H7O2)", "note": "Its own record has doubts.", "ωB97M-V": -25.4, "PW6B95-D3(BJ)": -18.2, "PBE0-D3(BJ)": -25.3, "r²SCAN-D4": -57.8}, {"member": "Rh(hfac)(CO) + H2O → RhH(hfac)(OH)(CO) (hfac is hexafluoroacetylacetonate, C5HO2F6)", "note": "Its own record has doubts.", "ωB97M-V": -21.4, "PW6B95-D3(BJ)": -15.2, "PBE0-D3(BJ)": -23.2, "r²SCAN-D4": -58.2}, {"member": "Rh(hfac)(CO)2 + H2O → RhH(hfac)(OH)(CO)2 (hfac is hexafluoroacetylacetonate, C5HO2F6)", "note": "Its own record has doubts.", "ωB97M-V": 108.1, "PW6B95-D3(BJ)": 120.3, "PBE0-D3(BJ)": 115.9, "r²SCAN-D4": 83.1}, {"member": "RhCl(CO) + H2O → RhH(OH)Cl(CO) (RhCl(CO) as a triplet)", "note": "Its own record has doubts.", "ωB97M-V": 10.7, "PW6B95-D3(BJ)": 2.9, "PBE0-D3(BJ)": -2.0, "r²SCAN-D4": -51.4}, {"member": "RhCl(CO)2 + H2O → RhH(OH)Cl(CO)2", "note": "Its own record has doubts.", "ωB97M-V": 32.8, "PW6B95-D3(BJ)": 41.8, "PBE0-D3(BJ)": 37.9, "r²SCAN-D4": 7.6}, {"member": "RhCl(PF3) + H2O → RhH(OH)Cl(PF3) (RhCl(PF3) as a triplet)", "note": "Its own record has doubts.", "ωB97M-V": -16.9, "PW6B95-D3(BJ)": -20.9, "PBE0-D3(BJ)": -24.3, "r²SCAN-D4": -72.0}, {"member": "RhCl(PF3)2 + H2O → RhH(OH)Cl(PF3)2", "note": "Its own record has doubts.", "ωB97M-V": 23.1, "PW6B95-D3(BJ)": 30.3, "PBE0-D3(BJ)": 22.1, "r²SCAN-D4": -8.3}, {"member": "RhCl3 + H2O → RhH(OH)Cl3 (RhH(OH)Cl3 as a triplet)", "note": "Its own record has doubts.", "ωB97M-V": 131.0, "PW6B95-D3(BJ)": 101.2, "PBE0-D3(BJ)": 83.3, "r²SCAN-D4": 19.8}, {"member": "RhCp + H2O → RhHCp(OH) (Cp is cyclopentadienyl, C5H5) (RhCp as a triplet)", "note": "Its own record has doubts.", "ωB97M-V": -86.5, "PW6B95-D3(BJ)": -93.1, "PBE0-D3(BJ)": -99.0, "r²SCAN-D4": -153.4}, {"member": "RhCp(CO) + H2O → RhHCp(OH)(CO) (Cp is cyclopentadienyl, C5H5)", "note": "Its own record has doubts.", "ωB97M-V": -39.0, "PW6B95-D3(BJ)": -32.2, "PBE0-D3(BJ)": -38.4, "r²SCAN-D4": -67.7}, {"member": "RhH(CO)3 + H2O → RhH2(OH)(CO)3", "note": "Its own record has doubts.", "ωB97M-V": 76.6, "PW6B95-D3(BJ)": 92.2, "PBE0-D3(BJ)": 89.1, "r²SCAN-D4": 62.7}, {"member": "RhH(PF3)3 + H2O → RhH2(OH)(PF3)3", "note": "Its own record has doubts.", "ωB97M-V": 49.9, "PW6B95-D3(BJ)": 60.7, "PBE0-D3(BJ)": 54.2, "r²SCAN-D4": 24.2}, {"member": "Ru(C2H5)Cp(CO) + H2O → RuH(C2H5)Cp(OH)(CO) (Cp is cyclopentadienyl, C5H5)", "note": "Its own record has doubts.", "ωB97M-V": 70.9, "PW6B95-D3(BJ)": 76.4, "PBE0-D3(BJ)": 72.8, "r²SCAN-D4": 44.9}, {"member": "Ru(C6H6) + H2O → RuH(C6H6)(OH) (C6H6 is benzene, C6H6) (Ru(C6H6) as a triplet)", "note": "Its own record has doubts.", "ωB97M-V": -141.0, "PW6B95-D3(BJ)": -141.6, "PBE0-D3(BJ)": -142.5, "r²SCAN-D4": -184.2}, {"member": "Ru(CH2CHCH2)2 + H2O → RuH(CH2CHCH2)2(OH)", "note": "Its own record has doubts.", "ωB97M-V": -31.1, "PW6B95-D3(BJ)": -27.5, "PBE0-D3(BJ)": -33.3, "r²SCAN-D4": -65.9}, {"member": "Ru(CH2CHCHCH2)(CO)2 + H2O → RuH(CH2CHCHCH2)(OH)(CO)2", "note": "Its own record has doubts.", "ωB97M-V": 6.1, "PW6B95-D3(BJ)": 16.5, "PBE0-D3(BJ)": 20.4, "r²SCAN-D4": -1.2}, {"member": "Ru(CH3)Cp(CO) + H2O → RuH(CH3)Cp(OH)(CO) (Cp is cyclopentadienyl, C5H5)", "note": "Its own record has doubts.", "ωB97M-V": 13.7, "PW6B95-D3(BJ)": 18.4, "PBE0-D3(BJ)": 11.8, "r²SCAN-D4": -13.0}, {"member": "Ru(CO)3 + H2O → RuH(OH)(CO)3", "note": "Its own record has doubts.", "ωB97M-V": -122.3, "PW6B95-D3(BJ)": -103.1, "PBE0-D3(BJ)": -105.7, "r²SCAN-D4": -125.3}, {"member": "Ru(CO)4 + H2O → RuH(OH)(CO)4", "note": "Its own record has doubts.", "ωB97M-V": -42.1, "PW6B95-D3(BJ)": -13.8, "PBE0-D3(BJ)": -14.8, "r²SCAN-D4": -30.2}, {"member": "Ru(Me-amd)2(CO) + H2O → RuH(Me-amd)2(OH)(CO) (Me-amd is N,N'-dimethylacetamidinate, C4H9N2)", "note": "Its own record has doubts.", "ωB97M-V": 37.3, "PW6B95-D3(BJ)": 41.8, "PBE0-D3(BJ)": 36.5, "r²SCAN-D4": 4.0}, {"member": "Ru(PhEt) + H2O → RuH(PhEt)(OH) (PhEt is ethylbenzene, C8H10) (Ru(PhEt) as a triplet)", "note": "Its own record has doubts.", "ωB97M-V": -150.4, "PW6B95-D3(BJ)": -151.2, "PBE0-D3(BJ)": -150.9, "r²SCAN-D4": -190.7}, {"member": "Ru(chd)(CO)2 + H2O → RuH(chd)(OH)(CO)2 (chd is 1,3-cyclohexadiene, C6H8)", "note": "Its own record has doubts.", "ωB97M-V": 1.2, "PW6B95-D3(BJ)": 11.8, "PBE0-D3(BJ)": 12.1, "r²SCAN-D4": -13.5}, {"member": "Ru(cod)(CO)2 + H2O → RuH(cod)(OH)(CO)2 (cod is 1,5-cyclooctadiene, C8H12)", "note": "Its own record has doubts.", "ωB97M-V": -36.4, "PW6B95-D3(BJ)": -16.9, "PBE0-D3(BJ)": -10.3, "r²SCAN-D4": -26.4}, {"member": "Ru(cymene) + H2O → RuH(cymene)(OH) (cymene is p-cymene, C10H14) (Ru(cymene) as a triplet)", "note": "Its own record has doubts.", "ωB97M-V": -158.1, "PW6B95-D3(BJ)": -157.8, "PBE0-D3(BJ)": -158.5, "r²SCAN-D4": -197.4}, {"member": "Ru(dmbd)(CO)2 + H2O → RuH(dmbd)(OH)(CO)2 (dmbd is 2,3-dimethylbutadiene, C6H10)", "note": "Its own record has doubts.", "ωB97M-V": -1.5, "PW6B95-D3(BJ)": 10.0, "PBE0-D3(BJ)": 15.3, "r²SCAN-D4": -8.7}, {"member": "RuCl2(CO)2 + H2O → RuH(OH)Cl2(CO)2", "note": "Its own record has doubts.", "ωB97M-V": 93.9, "PW6B95-D3(BJ)": 103.2, "PBE0-D3(BJ)": 103.1, "r²SCAN-D4": 78.0}, {"member": "RuCl4 + H2O → RuH(OH)Cl4 (RuH(OH)Cl4 as a triplet)", "note": "Its own record has doubts.", "ωB97M-V": 276.9, "PW6B95-D3(BJ)": 263.4, "PBE0-D3(BJ)": 242.8, "r²SCAN-D4": 200.8}, {"member": "TaHCp2 + H2O → TaH2Cp2(OH) (Cp is cyclopentadienyl, C5H5) (TaHCp2 as a triplet)", "note": "Its own record has doubts.", "ωB97M-V": -125.6, "PW6B95-D3(BJ)": -133.4, "PBE0-D3(BJ)": -120.2, "r²SCAN-D4": -134.6}, {"member": "W(CO)5 + H2O → WH(OH)(CO)5", "note": "Its own record has doubts.", "ωB97M-V": -32.9, "PW6B95-D3(BJ)": -6.4, "PBE0-D3(BJ)": -3.2, "r²SCAN-D4": -8.5}, {"member": "WCp2 + H2O → WHCp2(OH) (Cp is cyclopentadienyl, C5H5) (WCp2 as a triplet)", "note": "Its own record has doubts.", "ωB97M-V": -136.3, "PW6B95-D3(BJ)": -146.5, "PBE0-D3(BJ)": -135.2, "r²SCAN-D4": -151.0}], "agreement": {"margin": 4.0, "all methods": {"on_each_member's_sign": {"agree": 82, "disagree": 9, "too_close_to_tell": 4}, "on_each_pair's_order": {"agree": 3998, "disagree": 287, "too_close_to_tell": 180}}, "PBE0-D3(BJ) against ωB97M-V": {"on_each_member's_sign": {"agree": 90, "disagree": 1, "too_close_to_tell": 4}, "on_each_pair's_order": {"agree": 4199, "disagree": 94, "too_close_to_tell": 172}, "mean_difference": 1.97, "mean_absolute_difference_as_percent_of_the_mean_size": 11.6, "mean_absolute_difference_in_changes_between_members_as_percent_of_their_mean_size": 11.8}, "r²SCAN-D4 against ωB97M-V": {"on_each_member's_sign": {"agree": 83, "disagree": 7, "too_close_to_tell": 5}, "on_each_pair's_order": {"agree": 4015, "disagree": 269, "too_close_to_tell": 181}, "mean_difference": -27.0, "mean_absolute_difference_as_percent_of_the_mean_size": 34.1, "mean_absolute_difference_in_changes_between_members_as_percent_of_their_mean_size": 23.7}, "PW6B95-D3(BJ) against ωB97M-V": {"on_each_member's_sign": {"agree": 90, "disagree": 0, "too_close_to_tell": 4}, "on_each_pair's_order": {"agree": 4144, "disagree": 65, "too_close_to_tell": 162}, "mean_difference": 4.78, "mean_absolute_difference_as_percent_of_the_mean_size": 12.5, "mean_absolute_difference_in_changes_between_members_as_percent_of_their_mean_size": 10.3}}}, {"quantity": "the enthalpy of the fastest path's highest saddle over the free reactants at 298 K, in kJ/mol", "methods_and_checks": ["Single points in def2-TZVPD in PySCF, on ωB97X-D3(BJ) structures (or in a few cases ωB97X-V's) that the learned potential OrbMol-v2 proposed, with harmonic thermal terms. Each is one reaction of free molecules in the gas, which was listed by rule, and the pair may react faster in another way. Against measurements on small molecules, ωB97M-V missed three of our five marks. Its reaction enthalpies are off by 7 kJ/mol on average (8%) in 27 cases with no transition metal, which passed, and by 20 (24%) in 14 with one, which missed. Its 16 rates of abstraction are off threefold on average, which passed. Its 12 other rates are off twentyfold, and their changes between like cases by 106%, which missed. The worst are its only two of transition metals: Ti(NMe2)4 with NH3 is ten million times too slow, for no known reason, and Fe(CO)4 with H2, which changes spin, 20,000 times too fast. Its 20 activation energies are off by 7 kJ/mol (42%), which missed. In that order CCSD(T), which lacks that Ti case, is off by 6%, 16%, elevenfold, eightfold and 21%. Four more cases have no calculated rate. Nearly all the rates are of silanes and germanes, and none is of Mo, W, Ru, Rh or Ir, nor of an exchange between centres, a silylation, an addition to an oxo or a transfer of O."], "members": [{"member": "Co(CH2CHCH2)(CO)2 + H2O → CoH(CH2CHCH2)(OH)(CO)2", "note": "Its own record has doubts.", "ωB97M-V": 145.1, "PW6B95-D3(BJ)": 158.0, "PBE0-D3(BJ)": 154.6, "r²SCAN-D4": 123.8}, {"member": "Co(CO)2(NO) + H2O → CoH(OH)(CO)2(NO)", "note": "Its own record has doubts.", "ωB97M-V": 141.4, "PW6B95-D3(BJ)": 147.4, "PBE0-D3(BJ)": 144.2, "r²SCAN-D4": 99.7}, {"member": "Co(CO)3 + H2O → CoH(OH)(CO)3", "note": "Its own record has doubts.", "ωB97M-V": 98.4, "PW6B95-D3(BJ)": 106.3, "PBE0-D3(BJ)": 101.7, "r²SCAN-D4": 69.2}, {"member": "CoCp(CO) + H2O → CoHCp(OH)(CO) (Cp is cyclopentadienyl, C5H5) (CoCp(CO) as a triplet)", "note": "Its own record has doubts.", "ωB97M-V": 109.6, "PW6B95-D3(BJ)": 113.8, "PBE0-D3(BJ)": 111.4, "r²SCAN-D4": 46.4}, {"member": "Cu(acac) + H2O → CuH(acac)(OH) (acac is acetylacetonate, C5H7O2)", "note": "Its own record has doubts.", "ωB97M-V": 109.0, "PW6B95-D3(BJ)": 105.6, "PBE0-D3(BJ)": 94.8, "r²SCAN-D4": 30.5}, {"member": "Cu(hfac) + H2O → CuH(hfac)(OH) (hfac is hexafluoroacetylacetonate, C5HO2F6)", "note": "Its own record has doubts.", "ωB97M-V": 120.3, "PW6B95-D3(BJ)": 117.6, "PBE0-D3(BJ)": 106.8, "r²SCAN-D4": 39.6}, {"member": "CuCp + H2O → CuHCp(OH) (Cp is cyclopentadienyl, C5H5)", "note": "Its own record has doubts.", "ωB97M-V": 96.6, "PW6B95-D3(BJ)": 86.3, "PBE0-D3(BJ)": 74.7, "r²SCAN-D4": 6.2}, {"member": "Ir(C2H4)(acac) + H2O → IrH(C2H4)(acac)(OH) (acac is acetylacetonate, C5H7O2)", "note": "Its own record has doubts.", "ωB97M-V": -42.5, "PW6B95-D3(BJ)": -42.2, "PBE0-D3(BJ)": -50.7, "r²SCAN-D4": -71.9}, {"member": "Ir(C2H4)Cp + H2O → IrH(C2H4)Cp(OH) (Cp is cyclopentadienyl, C5H5)", "note": "Its own record has doubts.", "ωB97M-V": 6.1, "PW6B95-D3(BJ)": 10.7, "PBE0-D3(BJ)": 2.2, "r²SCAN-D4": -16.1}, {"member": "Ir(CH2CHCH2)(CO)2 + H2O → IrH(CH2CHCH2)(OH)(CO)2", "note": "Its own record has doubts.", "ωB97M-V": 142.6, "PW6B95-D3(BJ)": 150.4, "PBE0-D3(BJ)": 139.9, "r²SCAN-D4": 118.5}, {"member": "Ir(CH2CHCH2)(CO)3 + H2O → IrH(CH2CHCH2)(OH)(CO)3", "note": "Its own record has doubts.", "ωB97M-V": 187.4, "PW6B95-D3(BJ)": 192.4, "PBE0-D3(BJ)": 188.7, "r²SCAN-D4": 169.9}, {"member": "Ir(EtCp) + H2O → IrH(EtCp)(OH) (EtCp is ethylcyclopentadienyl, C7H9) (Ir(EtCp) as a triplet)", "note": "Its own record has doubts.", "ωB97M-V": -54.6, "PW6B95-D3(BJ)": -60.7, "PBE0-D3(BJ)": -62.5, "r²SCAN-D4": -75.9}, {"member": "Ir(EtCp)(CO) + H2O → IrH(EtCp)(OH)(CO) (EtCp is ethylcyclopentadienyl, C7H9) (Ir(EtCp)(CO) as a triplet)", "note": "Its own record has doubts.", "ωB97M-V": -29.3, "PW6B95-D3(BJ)": -28.7, "PBE0-D3(BJ)": -33.1, "r²SCAN-D4": -41.6}, {"member": "Ir(Me-amd)(CO) + H2O → IrH(Me-amd)(OH)(CO) (Me-amd is N,N'-dimethylacetamidinate, C4H9N2)", "note": "Its own record has doubts.", "ωB97M-V": -34.7, "PW6B95-D3(BJ)": -32.9, "PBE0-D3(BJ)": -43.5, "r²SCAN-D4": -62.9}, {"member": "Ir(Me-amd)(CO)2 + H2O → IrH(Me-amd)(OH)(CO)2 (Me-amd is N,N'-dimethylacetamidinate, C4H9N2)", "note": "Its own record has doubts.", "ωB97M-V": 154.0, "PW6B95-D3(BJ)": 160.4, "PBE0-D3(BJ)": 150.2, "r²SCAN-D4": 127.5}, {"member": "Ir(MeCp) + H2O → IrH(MeCp)(OH) (MeCp is methylcyclopentadienyl, C6H7) (Ir(MeCp) as a triplet)", "note": "Its own record has doubts.", "ωB97M-V": -52.3, "PW6B95-D3(BJ)": -59.7, "PBE0-D3(BJ)": -62.0, "r²SCAN-D4": -74.7}, {"member": "Ir(acac) + H2O → IrH(acac)(OH) (acac is acetylacetonate, C5H7O2)", "note": "Its own record has doubts.", "ωB97M-V": -58.5, "PW6B95-D3(BJ)": -56.9, "PBE0-D3(BJ)": -64.4, "r²SCAN-D4": -80.0}, {"member": "Ir(acac)(CO) + H2O → IrH(acac)(OH)(CO) (acac is acetylacetonate, C5H7O2)", "note": "Its own record has doubts.", "ωB97M-V": -46.4, "PW6B95-D3(BJ)": -44.3, "PBE0-D3(BJ)": -52.9, "r²SCAN-D4": -70.2}, {"member": "Ir(acac)(cod) + H2O → IrH(acac)(cod)(OH) (acac is acetylacetonate, C5H7O2) (cod is 1,5-cyclooctadiene, C8H12)", "note": "Its own record has doubts.", "ωB97M-V": 139.2, "PW6B95-D3(BJ)": 146.9, "PBE0-D3(BJ)": 135.8, "r²SCAN-D4": 113.4}, {"member": "Ir(hfac)(CO) + H2O → IrH(hfac)(OH)(CO) (hfac is hexafluoroacetylacetonate, C5HO2F6)", "note": "Its own record has doubts.", "ωB97M-V": -47.8, "PW6B95-D3(BJ)": -46.0, "PBE0-D3(BJ)": -54.7, "r²SCAN-D4": -72.8}, {"member": "Ir(hfac)(CO)2 + H2O → IrH(hfac)(OH)(CO)2 (hfac is hexafluoroacetylacetonate, C5HO2F6)", "note": "Its own record has doubts.", "ωB97M-V": 156.2, "PW6B95-D3(BJ)": 163.0, "PBE0-D3(BJ)": 154.4, "r²SCAN-D4": 134.7}, {"member": "IrCl(CO)2 + H2O → IrH(OH)Cl(CO)2", "note": "Its own record has doubts.", "ωB97M-V": 32.2, "PW6B95-D3(BJ)": 37.4, "PBE0-D3(BJ)": 31.4, "r²SCAN-D4": 13.2}, {"member": "IrCl(CO)3 + H2O → IrH(OH)Cl(CO)3", "note": "Its own record has doubts.", "ωB97M-V": 182.8, "PW6B95-D3(BJ)": 190.9, "PBE0-D3(BJ)": 178.7, "r²SCAN-D4": 158.5}, {"member": "IrCl3 + H2O → IrH(OH)Cl3 (IrCl3 as a triplet) (IrH(OH)Cl3 as a triplet)", "note": "Its own record has doubts.", "ωB97M-V": 65.0, "PW6B95-D3(BJ)": 57.0, "PBE0-D3(BJ)": 46.8, "r²SCAN-D4": 18.1}, {"member": "IrCp + H2O → IrHCp(OH) (Cp is cyclopentadienyl, C5H5) (IrCp as a triplet)", "note": "Its own record has doubts.", "ωB97M-V": -51.1, "PW6B95-D3(BJ)": -58.7, "PBE0-D3(BJ)": -61.4, "r²SCAN-D4": -76.0}, {"member": "IrCp(CO) + H2O → IrHCp(OH)(CO) (Cp is cyclopentadienyl, C5H5) (IrCp(CO) as a triplet)", "note": "Its own record has doubts.", "ωB97M-V": -27.0, "PW6B95-D3(BJ)": -27.5, "PBE0-D3(BJ)": -31.8, "r²SCAN-D4": -41.4}, {"member": "IrH(CO)3 + H2O → IrH2(OH)(CO)3", "note": "Its own record has doubts.", "ωB97M-V": 133.2, "PW6B95-D3(BJ)": 146.1, "PBE0-D3(BJ)": 134.4, "r²SCAN-D4": 116.2}, {"member": "IrH(PF3)3 + H2O → IrH2(OH)(PF3)3", "note": "Its own record has doubts.", "ωB97M-V": 98.3, "PW6B95-D3(BJ)": 109.6, "PBE0-D3(BJ)": 96.8, "r²SCAN-D4": 78.8}, {"member": "Mo(C6H6)(CO)2 + H2O → MoH(C6H6)(OH)(CO)2 (C6H6 is benzene, C6H6)", "note": "Its own record has doubts.", "ωB97M-V": 40.3, "PW6B95-D3(BJ)": 38.2, "PBE0-D3(BJ)": 26.7, "r²SCAN-D4": 4.5}, {"member": "Mo(CH2CHCH2)Cp(CO) + H2O → MoH(CH2CHCH2)Cp(OH)(CO) (Cp is cyclopentadienyl, C5H5)", "note": "Its own record has doubts.", "ωB97M-V": 35.1, "PW6B95-D3(BJ)": 29.9, "PBE0-D3(BJ)": 18.9, "r²SCAN-D4": 0.1}, {"member": "Mo(CH2CHCHCH2)2 + H2O → MoH(CH2CHCHCH2)2(OH) (Mo(CH2CHCHCH2)2 as a triplet)", "note": "Its own record has doubts.", "ωB97M-V": 62.3, "PW6B95-D3(BJ)": 55.2, "PBE0-D3(BJ)": 62.8, "r²SCAN-D4": 47.9}, {"member": "Mo(CO)5 + H2O → MoH(OH)(CO)5", "note": "Its own record has doubts.", "ωB97M-V": 101.7, "PW6B95-D3(BJ)": 113.1, "PBE0-D3(BJ)": 110.8, "r²SCAN-D4": 94.2}, {"member": "Mo(EtCp)2 + H2O → MoH(EtCp)2(OH) (EtCp is ethylcyclopentadienyl, C7H9) (Mo(EtCp)2 as a triplet)", "note": "Its own record has doubts.", "ωB97M-V": 58.6, "PW6B95-D3(BJ)": 44.4, "PBE0-D3(BJ)": 51.9, "r²SCAN-D4": 30.6}, {"member": "MoCl4 + H2O → MoH(OH)Cl4 (MoCl4 as a triplet)", "note": "Its own record has doubts.", "ωB97M-V": 220.2, "PW6B95-D3(BJ)": 205.1, "PBE0-D3(BJ)": 203.9, "r²SCAN-D4": 170.0}, {"member": "MoCp(CO)(NO) + H2O → MoHCp(OH)(CO)(NO) (Cp is cyclopentadienyl, C5H5)", "note": "Its own record has doubts.", "ωB97M-V": 8.8, "PW6B95-D3(BJ)": 6.2, "PBE0-D3(BJ)": -6.1, "r²SCAN-D4": -24.1}, {"member": "MoCp2 + H2O → MoHCp2(OH) (Cp is cyclopentadienyl, C5H5) (MoCp2 as a triplet)", "note": "Its own record has doubts.", "ωB97M-V": 59.0, "PW6B95-D3(BJ)": 44.1, "PBE0-D3(BJ)": 50.2, "r²SCAN-D4": 28.3}, {"member": "MoHCp(CO)2 + H2O → MoH2Cp(OH)(CO)2 (Cp is cyclopentadienyl, C5H5)", "note": "Its own record has doubts.", "ωB97M-V": 29.8, "PW6B95-D3(BJ)": 33.1, "PBE0-D3(BJ)": 26.9, "r²SCAN-D4": 8.8}, {"member": "NbCp(CO)3 + H2O → NbHCp(OH)(CO)3 (Cp is cyclopentadienyl, C5H5)", "note": "Its own record has doubts.", "ωB97M-V": 26.5, "PW6B95-D3(BJ)": 28.4, "PBE0-D3(BJ)": 26.3, "r²SCAN-D4": 11.1}, {"member": "NbHCp2 + H2O → NbH2Cp2(OH) (Cp is cyclopentadienyl, C5H5) (NbHCp2 as a triplet)", "note": "Its own record has doubts.", "ωB97M-V": 35.2, "PW6B95-D3(BJ)": 20.9, "PBE0-D3(BJ)": 25.8, "r²SCAN-D4": 7.5}, {"member": "Pt(CH2CHCH2)2 + H2O → PtH(CH2CHCH2)2(OH)", "note": "Its own record has doubts.", "ωB97M-V": 200.9, "PW6B95-D3(BJ)": 200.2, "PBE0-D3(BJ)": 192.5, "r²SCAN-D4": 164.8}, {"member": "Pt(CH3)2 + H2O → PtH(CH3)2(OH)", "note": "Its own record has doubts.", "ωB97M-V": 74.5, "PW6B95-D3(BJ)": 78.1, "PBE0-D3(BJ)": 68.9, "r²SCAN-D4": 46.9}, {"member": "Pt(CH3)2(CO) + H2O → PtH(CH3)2(OH)(CO)", "note": "Its own record has doubts.", "ωB97M-V": 105.5, "PW6B95-D3(BJ)": 113.0, "PBE0-D3(BJ)": 105.1, "r²SCAN-D4": 83.6}, {"member": "Pt(CH3)2(CO)2 + H2O → PtH(CH3)2(OH)(CO)2", "note": "Its own record has doubts.", "ωB97M-V": 288.4, "PW6B95-D3(BJ)": 289.5, "PBE0-D3(BJ)": 277.9, "r²SCAN-D4": 251.0}, {"member": "Pt(CH3)2(cod) + H2O → PtH(CH3)2(cod)(OH) (cod is 1,5-cyclooctadiene, C8H12)", "note": "Its own record has doubts.", "ωB97M-V": 191.6, "PW6B95-D3(BJ)": 190.3, "PBE0-D3(BJ)": 194.4, "r²SCAN-D4": 173.5}, {"member": "Pt(acac)2 + H2O → PtH(acac)2(OH) (acac is acetylacetonate, C5H7O2)", "note": "Its own record has doubts.", "ωB97M-V": 200.3, "PW6B95-D3(BJ)": 204.3, "PBE0-D3(BJ)": 195.0, "r²SCAN-D4": 169.8}, {"member": "PtCl2(CO) + H2O → PtH(OH)Cl2(CO)", "note": "Its own record has doubts.", "ωB97M-V": 86.5, "PW6B95-D3(BJ)": 89.2, "PBE0-D3(BJ)": 82.2, "r²SCAN-D4": 58.4}, {"member": "PtCl2(CO)2 + H2O → PtH(OH)Cl2(CO)2", "note": "Its own record has doubts.", "ωB97M-V": 268.2, "PW6B95-D3(BJ)": 271.2, "PBE0-D3(BJ)": 263.2, "r²SCAN-D4": 240.7}, {"member": "Rh(C2H4)(acac) + H2O → RhH(C2H4)(acac)(OH) (acac is acetylacetonate, C5H7O2)", "note": "Its own record has doubts.", "ωB97M-V": 15.3, "PW6B95-D3(BJ)": 15.9, "PBE0-D3(BJ)": 8.1, "r²SCAN-D4": -25.6}, {"member": "Rh(C2H4)2(acac) + H2O → RhH(C2H4)2(acac)(OH) (acac is acetylacetonate, C5H7O2)", "note": "Its own record has doubts.", "ωB97M-V": 157.5, "PW6B95-D3(BJ)": 164.8, "PBE0-D3(BJ)": 155.3, "r²SCAN-D4": 137.6}, {"member": "Rh(C2H4)Cp + H2O → RhH(C2H4)Cp(OH) (Cp is cyclopentadienyl, C5H5)", "note": "Its own record has doubts.", "ωB97M-V": 35.4, "PW6B95-D3(BJ)": 37.2, "PBE0-D3(BJ)": 29.7, "r²SCAN-D4": 0.6}, {"member": "Rh(CH2CHCH2)(CO) + H2O → RhH(CH2CHCH2)(OH)(CO)", "note": "Its own record has doubts.", "ωB97M-V": 48.3, "PW6B95-D3(BJ)": 54.3, "PBE0-D3(BJ)": 45.8, "r²SCAN-D4": 14.7}, {"member": "Rh(CH2CHCH2)(CO)2 + H2O → RhH(CH2CHCH2)(OH)(CO)2", "note": "Its own record has doubts.", "ωB97M-V": 175.9, "PW6B95-D3(BJ)": 181.2, "PBE0-D3(BJ)": 173.9, "r²SCAN-D4": 142.9}, {"member": "Rh(EtCp) + H2O → RhH(EtCp)(OH) (EtCp is ethylcyclopentadienyl, C7H9) (Rh(EtCp) as a triplet)", "note": "Its own record has doubts.", "ωB97M-V": 32.4, "PW6B95-D3(BJ)": 27.4, "PBE0-D3(BJ)": 20.7, "r²SCAN-D4": -18.7}, {"member": "Rh(EtCp)(CO) + H2O → RhH(EtCp)(OH)(CO) (EtCp is ethylcyclopentadienyl, C7H9)", "note": "Its own record has doubts.", "ωB97M-V": 17.8, "PW6B95-D3(BJ)": 19.5, "PBE0-D3(BJ)": 11.3, "r²SCAN-D4": -16.2}, {"member": "Rh(Me-amd)(CO) + H2O → RhH(Me-amd)(OH)(CO) (Me-amd is N,N'-dimethylacetamidinate, C4H9N2)", "note": "Its own record has doubts.", "ωB97M-V": 21.7, "PW6B95-D3(BJ)": 23.2, "PBE0-D3(BJ)": 13.2, "r²SCAN-D4": -19.5}, {"member": "Rh(Me-amd)(CO)2 + H2O → RhH(Me-amd)(OH)(CO)2 (Me-amd is N,N'-dimethylacetamidinate, C4H9N2)", "note": "Its own record has doubts.", "ωB97M-V": 176.7, "PW6B95-D3(BJ)": 181.0, "PBE0-D3(BJ)": 173.8, "r²SCAN-D4": 144.7}, {"member": "Rh(MeCp) + H2O → RhH(MeCp)(OH) (MeCp is methylcyclopentadienyl, C6H7) (Rh(MeCp) as a triplet)", "note": "Its own record has doubts.", "ωB97M-V": 31.2, "PW6B95-D3(BJ)": 26.1, "PBE0-D3(BJ)": 19.3, "r²SCAN-D4": -21.6}, {"member": "Rh(acac) + H2O → RhH(acac)(OH) (acac is acetylacetonate, C5H7O2) (Rh(acac) as a triplet)", "note": "Its own record has doubts.", "ωB97M-V": 7.3, "PW6B95-D3(BJ)": -3.8, "PBE0-D3(BJ)": -6.8, "r²SCAN-D4": -55.3}, {"member": "Rh(acac)(CO) + H2O → RhH(acac)(OH)(CO) (acac is acetylacetonate, C5H7O2)", "note": "Its own record has doubts.", "ωB97M-V": 15.4, "PW6B95-D3(BJ)": 17.7, "PBE0-D3(BJ)": 9.3, "r²SCAN-D4": -21.7}, {"member": "Rh(hfac)(CO) + H2O → RhH(hfac)(OH)(CO) (hfac is hexafluoroacetylacetonate, C5HO2F6)", "note": "Its own record has doubts.", "ωB97M-V": 18.1, "PW6B95-D3(BJ)": 19.4, "PBE0-D3(BJ)": 10.5, "r²SCAN-D4": -22.8}, {"member": "Rh(hfac)(CO)2 + H2O → RhH(hfac)(OH)(CO)2 (hfac is hexafluoroacetylacetonate, C5HO2F6)", "note": "Its own record has doubts.", "ωB97M-V": 179.3, "PW6B95-D3(BJ)": 185.8, "PBE0-D3(BJ)": 178.9, "r²SCAN-D4": 149.8}, {"member": "RhCl(CO) + H2O → RhH(OH)Cl(CO) (RhCl(CO) as a triplet)", "note": "Its own record has doubts.", "ωB97M-V": 59.7, "PW6B95-D3(BJ)": 49.0, "PBE0-D3(BJ)": 43.6, "r²SCAN-D4": -1.9}, {"member": "RhCl(CO)2 + H2O → RhH(OH)Cl(CO)2", "note": "Its own record has doubts.", "ωB97M-V": 71.8, "PW6B95-D3(BJ)": 75.7, "PBE0-D3(BJ)": 71.0, "r²SCAN-D4": 41.4}, {"member": "RhCl(PF3) + H2O → RhH(OH)Cl(PF3) (RhCl(PF3) as a triplet)", "note": "Its own record has doubts.", "ωB97M-V": 34.2, "PW6B95-D3(BJ)": 26.9, "PBE0-D3(BJ)": 22.7, "r²SCAN-D4": -21.3}, {"member": "RhCl(PF3)2 + H2O → RhH(OH)Cl(PF3)2", "note": "Its own record has doubts.", "ωB97M-V": 71.1, "PW6B95-D3(BJ)": 73.3, "PBE0-D3(BJ)": 65.0, "r²SCAN-D4": 34.8}, {"member": "RhCp + H2O → RhHCp(OH) (Cp is cyclopentadienyl, C5H5) (RhCp as a triplet)", "note": "Its own record has doubts.", "ωB97M-V": 38.8, "PW6B95-D3(BJ)": 33.2, "PBE0-D3(BJ)": 26.9, "r²SCAN-D4": -13.4}, {"member": "RhCp(CO) + H2O → RhHCp(OH)(CO) (Cp is cyclopentadienyl, C5H5)", "note": "Its own record has doubts.", "ωB97M-V": 19.4, "PW6B95-D3(BJ)": 20.8, "PBE0-D3(BJ)": 11.9, "r²SCAN-D4": -17.1}, {"member": "RhH(CO)3 + H2O → RhH2(OH)(CO)3", "note": "Its own record has doubts.", "ωB97M-V": 156.6, "PW6B95-D3(BJ)": 167.3, "PBE0-D3(BJ)": 160.2, "r²SCAN-D4": 133.0}, {"member": "RhH(PF3)3 + H2O → RhH2(OH)(PF3)3", "note": "Its own record has doubts.", "ωB97M-V": 133.7, "PW6B95-D3(BJ)": 141.7, "PBE0-D3(BJ)": 130.6, "r²SCAN-D4": 102.1}, {"member": "Ru(C2H5)Cp(CO) + H2O → RuH(C2H5)Cp(OH)(CO) (Cp is cyclopentadienyl, C5H5)", "note": "Its own record has doubts.", "ωB97M-V": 104.6, "PW6B95-D3(BJ)": 105.7, "PBE0-D3(BJ)": 99.0, "r²SCAN-D4": 71.5}, {"member": "Ru(C6H6) + H2O → RuH(C6H6)(OH) (C6H6 is benzene, C6H6) (Ru(C6H6) as a triplet)", "note": "Its own record has doubts.", "ωB97M-V": 31.6, "PW6B95-D3(BJ)": 27.5, "PBE0-D3(BJ)": 24.9, "r²SCAN-D4": -5.0}, {"member": "Ru(CH2CHCH2)2 + H2O → RuH(CH2CHCH2)2(OH)", "note": "Its own record has doubts.", "ωB97M-V": 36.2, "PW6B95-D3(BJ)": 38.0, "PBE0-D3(BJ)": 30.9, "r²SCAN-D4": 7.0}, {"member": "Ru(CH2CHCHCH2)(CO)2 + H2O → RuH(CH2CHCHCH2)(OH)(CO)2", "note": "Its own record has doubts.", "ωB97M-V": 94.6, "PW6B95-D3(BJ)": 105.9, "PBE0-D3(BJ)": 101.2, "r²SCAN-D4": 84.5}, {"member": "Ru(CH3)Cp(CO) + H2O → RuH(CH3)Cp(OH)(CO) (Cp is cyclopentadienyl, C5H5)", "note": "Its own record has doubts.", "ωB97M-V": 45.1, "PW6B95-D3(BJ)": 46.0, "PBE0-D3(BJ)": 35.7, "r²SCAN-D4": 10.2}, {"member": "Ru(CO)3 + H2O → RuH(OH)(CO)3", "note": "Its own record has doubts.", "ωB97M-V": -8.4, "PW6B95-D3(BJ)": -2.4, "PBE0-D3(BJ)": -6.9, "r²SCAN-D4": -27.0}, {"member": "Ru(CO)4 + H2O → RuH(OH)(CO)4", "note": "Its own record has doubts.", "ωB97M-V": 72.5, "PW6B95-D3(BJ)": 92.0, "PBE0-D3(BJ)": 84.3, "r²SCAN-D4": 63.9}, {"member": "Ru(Me-amd)2(CO) + H2O → RuH(Me-amd)2(OH)(CO) (Me-amd is N,N'-dimethylacetamidinate, C4H9N2)", "note": "Its own record has doubts.", "ωB97M-V": 81.6, "PW6B95-D3(BJ)": 88.2, "PBE0-D3(BJ)": 81.8, "r²SCAN-D4": 47.3}, {"member": "Ru(PhEt) + H2O → RuH(PhEt)(OH) (PhEt is ethylbenzene, C8H10) (Ru(PhEt) as a triplet)", "note": "Its own record has doubts.", "ωB97M-V": 28.7, "PW6B95-D3(BJ)": 23.7, "PBE0-D3(BJ)": 20.0, "r²SCAN-D4": -10.3}, {"member": "Ru(chd)(CO)2 + H2O → RuH(chd)(OH)(CO)2 (chd is 1,3-cyclohexadiene, C6H8)", "note": "Its own record has doubts.", "ωB97M-V": 96.1, "PW6B95-D3(BJ)": 108.4, "PBE0-D3(BJ)": 103.1, "r²SCAN-D4": 86.8}, {"member": "Ru(cod)(CO)2 + H2O → RuH(cod)(OH)(CO)2 (cod is 1,5-cyclooctadiene, C8H12)", "note": "Its own record has doubts.", "ωB97M-V": 69.9, "PW6B95-D3(BJ)": 89.0, "PBE0-D3(BJ)": 81.9, "r²SCAN-D4": 71.7}, {"member": "Ru(cymene) + H2O → RuH(cymene)(OH) (cymene is p-cymene, C10H14) (Ru(cymene) as a triplet)", "note": "Its own record has doubts.", "ωB97M-V": 37.3, "PW6B95-D3(BJ)": 34.6, "PBE0-D3(BJ)": 27.2, "r²SCAN-D4": -9.3}, {"member": "Ru(dmbd)(CO)2 + H2O → RuH(dmbd)(OH)(CO)2 (dmbd is 2,3-dimethylbutadiene, C6H10)", "note": "Its own record has doubts.", "ωB97M-V": 89.1, "PW6B95-D3(BJ)": 101.5, "PBE0-D3(BJ)": 96.8, "r²SCAN-D4": 79.7}, {"member": "RuCl2(CO)2 + H2O → RuH(OH)Cl2(CO)2", "note": "Its own record has doubts.", "ωB97M-V": 123.4, "PW6B95-D3(BJ)": 130.7, "PBE0-D3(BJ)": 128.1, "r²SCAN-D4": 106.6}, {"member": "W(CO)5 + H2O → WH(OH)(CO)5", "note": "Its own record has doubts.", "ωB97M-V": 76.1, "PW6B95-D3(BJ)": 87.7, "PBE0-D3(BJ)": 85.5, "r²SCAN-D4": 72.2}, {"member": "WCp2 + H2O → WHCp2(OH) (Cp is cyclopentadienyl, C5H5) (WCp2 as a triplet)", "note": "Its own record has doubts.", "ωB97M-V": 28.6, "PW6B95-D3(BJ)": 12.6, "PBE0-D3(BJ)": 19.8, "r²SCAN-D4": 6.5}], "agreement": {"margin": 4.0, "all methods": {"on_each_member's_sign": {"agree": 65, "disagree": 16, "too_close_to_tell": 4}, "on_each_pair's_order": {"agree": 3176, "disagree": 162, "too_close_to_tell": 232}}, "PW6B95-D3(BJ) against ωB97M-V": {"on_each_member's_sign": {"agree": 83, "disagree": 0, "too_close_to_tell": 2}, "on_each_pair's_order": {"agree": 3347, "disagree": 16, "too_close_to_tell": 207}, "mean_difference": 1.55, "mean_absolute_difference_as_percent_of_the_mean_size": 7.3, "mean_absolute_difference_in_changes_between_members_as_percent_of_their_mean_size": 9.9}, "PBE0-D3(BJ) against ωB97M-V": {"on_each_member's_sign": {"agree": 82, "disagree": 2, "too_close_to_tell": 1}, "on_each_pair's_order": {"agree": 3339, "disagree": 25, "too_close_to_tell": 206}, "mean_difference": -4.65, "mean_absolute_difference_as_percent_of_the_mean_size": 8.2, "mean_absolute_difference_in_changes_between_members_as_percent_of_their_mean_size": 9.2}, "r²SCAN-D4 against ωB97M-V": {"on_each_member's_sign": {"agree": 66, "disagree": 16, "too_close_to_tell": 3}, "on_each_pair's_order": {"agree": 3209, "disagree": 129, "too_close_to_tell": 232}, "mean_difference": -31.1, "mean_absolute_difference_as_percent_of_the_mean_size": 36.7, "mean_absolute_difference_in_changes_between_members_as_percent_of_their_mean_size": 20.4}}}]}